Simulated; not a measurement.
{"material": "P4/nmm LaCuOSe(102) on P2₁/c La₂SiO₅(10-1)", "family": "junctions of semiconductors and insulators", "design": {"substrate": "La2SiO5", "film": "LaCuOSe", "fit": 1}, "method": "One abrupt interface between two stoichiometric slabs in vacuum, at 0 K, with the film strained to the substrate. Indices are on the axes of each space group's standard setting. Each crystal was relaxed beforehand in r²SCAN+rVV10 in VASP. The learned potential PET-MAD ranked its faces and endings, and with D3 chose the arrangement, and but for magnetic metals and some other magnets set the film's thinning and inner displacements and each slab's far face, which DFT holds as they are. r²SCAN+rVV10 in our DFT code (PAW, 480 eV, dipole correction) relaxed up to 6 Å on each side of the interface, and the same atoms of each slab alone, for up to three pairs of endings. The values are those of the pair with the highest work of separation less the cost of its two cuts, which is the potential's less what the bare slabs gain in DFT. Band edges are those of the unstrained bulk crystals in HSE06, plus any spin–orbit shift from r²SCAN in VASP, lined up by the atoms' potentials in each slab's middle, and followed to the interface along any field there.", "check_against_measurements": {"summary": "The valence offsets were compared with published measurements on 103 pairs, whatever face was measured, and the conduction offsets on 40, many of them derived from measured gaps. They were 0.91 and 0.93 eV off (root mean square). Half of the valence offsets were within 0.38 eV, but 19 missed by over 1 eV, and the worst by 3.9 eV. Sorted afterwards, those with a face that is said to be made neutral by a partly filled plane, or with a warning of a field, did no better than predicting no change, and those with a gap of over 6 eV were about 1.2 eV off. The work and the dipole are unchecked. About a fifth of the library was added after this comparison: most of its magnets, ordered alloys and semimetals, every crystal of over 24 atoms, and those with Pr, Nd or a noble gas.", "properties": {"valence offset": {"bar": "missed, with a mean error in a change of 0.92 eV, against a bar of 0.35 and 1.76 for predicting no change", "least_change_taken_as_resolved": "0.95 eV"}, "conduction offset": {"bar": "missed, with a mean error in a change of 0.70 eV, against a bar of 0.35 and 1.42 for predicting no change", "least_change_taken_as_resolved": "0.95 eV"}}}, "warnings": ["Only those faces of La₂SiO₅ that have small cells were tried, so it may have one of lower energy.", "Nothing tests how far the two crystals would react in time, or whether this interface could be grown. Other faces, endings or oxygen contents can give very different values."], "substrate": {"formula": "La2SiO5", "space_group": "P2_1/c", "lattice_lengths_A": [9.279, 7.502, 7.012], "face": "(10-1)", "cells_in_the_ending": 1, "outer_planes_before_relaxing": "O₂, O₃ at 0.4 Å, La₂Si at 1.0 Å, La₂Si at 1.3 Å", "on_the_relaxed_bare_face": "each element's outermost atom lies at a depth of 0.0 Å for O, 0.9 Å for La and 1.0 Å for Si", "hse06_gap_eV": 6.24, "r2scan_rvv10_gap_without_spin_orbit_coupling_eV": 5.07, "spin_orbit_coupling_included": true, "bare_ionisation_energy_eV": 6.97, "bare_electron_affinity_eV": 0.72}, "film": {"formula": "LaCuOSe", "space_group": "P4/nmm", "lattice_lengths_A": [4.043, 4.043, 8.748], "face": "(102)", "cells_in_the_ending": 1, "outer_planes_before_relaxing": "CuO, LaSe at 0.6 Å, LaSe at 0.9 Å, CuO at 1.5 Å", "on_the_relaxed_bare_face": "each element's outermost atom lies at a depth of 0.0 Å for O, 0.3 Å for Se, 0.5 Å for Cu and 0.7 Å for La", "note": "The lattice lengths are the unstrained crystal's, and the bare levels the strained film's.", "hse06_gap_eV": 2.62, "r2scan_rvv10_gap_without_spin_orbit_coupling_eV": 1.82, "spin_orbit_coupling_included": true, "bare_ionisation_energy_eV": 4.49, "bare_electron_affinity_eV": 1.87}, "fit": "3 cells of LaCuOSe(102) on 2 of La₂SiO₅(10-1), with [21-1] along [111], in 145.3 Å² and 360 atoms; the film is strained by +4.7% and −4.0% in the plane and +0.0% along its normal", "values": {"valence_offset_eV": 2.65, "conduction_offset_eV": -0.97, "work_of_separation_J_per_m2": 0.97, "shortest_distance_across_A": 2.16, "interface_dipole_eV": 0.17, "alignment": "straddling (type I), with the lower conduction edge in LaCuOSe and the higher valence edge in LaCuOSe"}, "standard_errors": {}, "definitions": {"valence_offset_eV": "The film's valence edge less the substrate's.", "conduction_offset_eV": "The film's conduction edge less the substrate's.", "work_of_separation_J_per_m2": "The energy to part the interface into two relaxed slabs, with the film still strained.", "shortest_distance_across_A": "The shortest distance between an atom of the substrate and one of the film.", "interface_dipole_eV": "How far joining raises the film's levels against the substrate's, from where a common vacuum level puts them."}, "search": ["the learned potential PET-MAD, with D3's dispersion, relaxed 32 placings, and has a work of separation of 1.04 J/m² for this one", "La₂SiO₅ ends, before relaxing and in one cell of its face, in O₂, O₃ at 0.4 Å, La₂Si at 1.0 Å, La₂Si at 1.3 Å", "LaCuOSe ends, before relaxing and in one cell of its face, in CuO, LaSe at 0.6 Å, LaSe at 0.9 Å, CuO at 1.5 Å"], "other_endings": [], "bonding": "shortest distance across 2.16 Å (Cu–O, the film's atom first); contacts within 1.17 times their covalent radii and 0.7 Å of both atoms' shortest: Cu–O 0.7 per nm² at 2.16 Å, O–La 2.1 per nm² at 2.40–2.55 Å, La–O 4.8 per nm² at 2.45–3.14 Å, Cu–La 1.4 per nm² at 3.24–3.30 Å, Se–La 2.8 per nm² at 3.42–3.58 Å, La–Si 0.7 per nm² at 3.50 Å", "structure": {"cell_A": [[7.502, 9.682, 0.0], [-7.502, 9.682, 0.0], [0.0, 0.0, 51.84]], "symbols": "O O O O O La La Si Si La La O O O O O O O O O O La La Si Si La La O O O O O O O O O O La La Si Si La La O O O O O O O O O O La La Si Si La La O O O O O O O O O O La La Si Si La La O O O O O O O O O O La La Si Si La La O O O O O O O O O O La La Si Si La La O O O O O O O O O O La La Si Si La La O O O O O O O O O O La La Si Si La La O O O O O O O O O O La La Si Si La La O O O O O O O O O O La La Si Si La La O O O O O O O O O O La La Si Si La La O O O O O Cu O Se La La Se Cu O Cu O Se La La Se Cu O Cu O Se La La Se Cu O Cu O Se La La Se Cu O Cu O Se La La Se Cu O Cu O Se La La Se Cu O Cu O Se La La Se Cu O Cu O Se La La Se Cu O Cu O Se La La Se Cu O Cu O Se La La Se Cu O Cu O Se La La Se Cu O Cu O Se La La Se Cu O Cu O Se La La Se Cu O Cu O Se La La Se Cu O Cu O Se La La Se Cu O Cu O Se La La Se Cu O Cu O Se La La Se Cu O Cu O Se La La Se Cu O Cu O Se La La Se Cu O Cu O Se La La Se Cu O Cu O Se La La Se Cu O", "substrate_atoms": 192, "positions_from_the_learned_potential_A": [[0.63, 5.78, 6.52], [-3.57, 12.01, 6.8], [2.77, 9.48, 6.95], [-1.84, 14.14, 7.07], [6.58, 9.47, 7.18], [2.7, 4.43, 7.36], [0.91, 8.07, 7.44], [-0.51, 14.91, 7.56], [-4.39, 10.9, 7.66], [4.74, 8.19, 7.86], [-1.31, 11.77, 7.84], [2.89, 6.65, 8.14], [-5.67, 11.68, 8.26], [-0.93, 16.27, 8.41], [0.35, 4.16, 8.47], [-3.24, 10.45, 8.77], [3.22, 4.27, 9.64], [-0.32, 10.56, 9.94], [0.99, 8.15, 9.94], [-1.89, 12.68, 10.11], [4.7, 7.98, 10.2], [1.1, 2.95, 10.45], [2.81, 6.58, 10.59], [-3.17, 13.41, 10.74], [0.56, 9.49, 10.81], [-0.93, 16.3, 10.95], [-2.6, 10.26, 11.08], [0.97, 5.25, 11.35], [-5.66, 10.23, 11.44], [-2.76, 14.76, 11.57], [-4.03, 12.35, 11.64], [-0.53, 18.6, 11.9], [0.53, 2.81, 12.83], [4.03, 9.06, 13.09], [2.76, 6.65, 13.16], [-1.86, 11.17, 13.3], [-0.95, 16.17, 13.38], [-4.91, 11.18, 13.67], [0.94, 5.1, 13.78], [-0.58, 11.94, 13.91], [3.17, 8.0, 14.0], [-2.82, 14.84, 14.13], [6.35, 8.77, 14.25], [2.8, 3.77, 14.53], [1.89, 8.77, 14.62], [-0.99, 13.29, 14.75], [0.28, 1.21, 14.82], [4.28, 7.45, 15.08], [-4.28, 11.03, 16.02], [-0.28, 17.27, 16.28], [0.99, 5.19, 16.35], [-1.89, 9.71, 16.48], [-2.8, 14.71, 16.56], [-6.35, 9.71, 16.85], [2.82, 3.64, 16.97], [-3.17, 10.48, 17.1], [0.58, 6.54, 17.19], [-0.94, 13.38, 17.32], [4.91, 7.3, 17.43], [0.95, 2.31, 17.72], [1.86, 7.31, 17.8], [-2.76, 11.83, 17.94], [3.47, 9.42, 18.01], [-0.53, 15.67, 18.27], [0.53, 9.56, 19.2], [4.14, 6.05, 19.4], [2.77, 3.71, 19.54], [5.63, 8.3, 19.69], [-0.96, 13.21, 19.73], [2.63, 8.21, 20.01], [0.91, 2.21, 20.16], [6.92, 9.03, 20.3], [3.22, 5.08, 20.33], [-2.82, 11.9, 20.51], [-1.07, 15.47, 20.57], [-4.75, 10.54, 20.93], [1.99, 5.94, 20.86], [-1.03, 10.37, 21.06], [0.27, 8.04, 21.33], [-3.23, 14.2, 21.47], [3.36, 7.88, 22.32], [-0.28, 14.13, 22.55], [0.89, 2.36, 22.9], [-1.61, 16.42, 22.78], [-2.83, 11.7, 22.98], [1.54, 6.7, 23.4], [-4.81, 10.32, 23.23], [4.61, 7.52, 23.34], [0.45, 3.78, 23.6], [-0.87, 10.25, 23.61], [-2.45, 13.92, 23.75], [1.12, 8.96, 24.19], [1.61, 4.32, 24.6], [4.93, 9.01, 23.87], [3.91, 6.43, 24.34], [-0.47, 12.56, 24.57], [0.63, 15.47, 6.52], [3.93, 12.01, 6.8], [-4.74, 9.48, 6.95], [-1.84, 4.46, 7.07], [-0.92, 9.47, 7.18], [2.7, 14.11, 7.36], [0.91, 17.75, 7.44], [-0.51, 5.23, 7.56], [3.11, 10.9, 7.66], [-2.77, 8.19, 7.86], [-1.31, 2.09, 7.84], [-4.62, 6.65, 8.14], [1.83, 11.68, 8.26], [-0.93, 6.59, 8.41], [0.35, 13.84, 8.47], [4.26, 10.45, 8.77], [3.22, 13.95, 9.64], [-0.32, 0.87, 9.94], [0.99, 17.84, 9.94], [-1.89, 2.99, 10.11], [-2.8, 7.98, 10.2], [1.1, 12.64, 10.45], [-4.69, 6.58, 10.59], [4.33, 13.41, 10.74], [-6.94, 9.49, 10.81], [-0.93, 6.62, 10.95], [4.9, 10.26, 11.08], [0.97, 14.93, 11.35], [1.84, 10.23, 11.44], [-2.76, 5.08, 11.57], [3.47, 12.35, 11.64], [-0.53, 8.92, 11.9], [0.53, 12.5, 12.83], [-3.47, 9.06, 13.09], [-4.74, 6.65, 13.16], [5.65, 11.17, 13.3], [-0.95, 6.49, 13.38], [2.6, 11.18, 13.67], [0.94, 14.78, 13.78], [-0.58, 2.26, 13.91], [-4.34, 8.0, 14.0], [-2.82, 5.16, 14.13], [-1.15, 8.77, 14.25], [2.8, 13.45, 14.53], [-5.61, 8.77, 14.62], [-0.99, 3.61, 14.75], [0.28, 10.89, 14.82], [-3.22, 7.45, 15.08], [3.22, 11.03, 16.02], [-0.28, 7.59, 16.28], [0.99, 14.87, 16.35], [5.61, 9.71, 16.48], [-2.8, 5.03, 16.56], [1.15, 9.71, 16.85], [2.82, 13.32, 16.97], [4.34, 10.48, 17.1], [0.58, 16.22, 17.19], [-0.94, 3.7, 17.32], [-2.6, 7.3, 17.43], [0.95, 11.99, 17.72], [-5.65, 7.31, 17.8], [4.74, 11.83, 17.94], [-4.03, 9.42, 18.01], [-0.53, 5.98, 18.27], [-6.97, 9.56, 19.2], [-3.5, 6.11, 19.47], [2.77, 13.38, 19.55], [-1.8, 8.2, 19.69], [-0.96, 3.58, 19.79], [-4.94, 8.2, 20.01], [0.94, 11.83, 20.13], [-0.56, 9.0, 20.3], [3.15, 14.74, 20.38], [4.7, 11.91, 20.53], [-1.13, 5.86, 20.72], [2.84, 10.45, 20.89], [1.86, 15.48, 20.99], [6.56, 10.37, 21.17], [0.31, 17.59, 21.09], [-3.24, 4.51, 21.47], [-4.31, 8.09, 22.31], [0.16, 4.91, 22.48], [0.97, 11.73, 22.65], [-2.1, 6.59, 23.05], [4.59, 11.81, 22.97], [0.98, 16.55, 23.26], [2.88, 10.27, 23.24], [-3.32, 7.53, 23.5], [0.62, 13.11, 23.45], [6.54, 10.66, 23.87], [-3.2, 4.37, 23.88], [-6.73, 9.13, 23.71], [1.95, 13.89, 23.88], [-2.85, 8.9, 24.27], [-4.35, 6.64, 24.39], [-0.93, 3.56, 24.43], [-1.68, 11.67, 44.81], [0.89, 17.88, 45.32], [0.33, 12.93, 45.0], [-4.83, 9.52, 44.64], [1.42, 15.75, 44.58], [-1.4, 9.32, 44.54], [0.82, 10.8, 43.88], [-4.27, 7.38, 43.89], [0.42, 13.1, 42.53], [-4.44, 9.75, 42.38], [0.12, 17.51, 41.95], [-2.57, 11.09, 41.76], [-3.89, 7.61, 41.53], [0.88, 10.9, 41.4], [3.07, 12.03, 40.94], [-2.03, 8.93, 40.94], [0.3, 17.83, 39.48], [-2.13, 11.31, 39.46], [-5.07, 9.38, 38.99], [-0.26, 12.6, 38.82], [-1.59, 9.16, 38.63], [3.23, 12.38, 38.46], [-4.65, 7.16, 37.96], [0.28, 10.45, 37.98], [-4.9, 9.63, 36.51], [0.17, 12.8, 36.5], [-2.77, 10.87, 36.02], [-0.45, 17.31, 35.85], [0.72, 10.65, 35.66], [-4.47, 7.41, 35.49], [-2.34, 8.65, 34.99], [2.59, 11.93, 35.02], [-2.59, 11.12, 33.54], [-0.02, 17.51, 33.53], [-0.46, 12.36, 33.05], [-5.65, 9.12, 32.88], [3.02, 12.13, 32.69], [-2.17, 8.9, 32.52], [-0.04, 10.13, 32.02], [-5.11, 6.97, 32.05], [-0.39, 12.65, 30.56], [-5.2, 9.35, 30.57], [1.83, 13.83, 30.03], [-3.34, 10.67, 29.93], [-4.68, 7.19, 29.74], [0.05, 10.43, 29.48], [2.11, 11.67, 28.93], [-2.84, 8.51, 29.11], [-0.82, 16.93, 27.8], [-2.96, 10.98, 27.57], [-5.63, 8.91, 26.96], [-1.1, 12.28, 26.92], [-2.54, 8.74, 26.79], [2.47, 11.76, 26.39], [2.25, 16.25, 26.37], [-0.78, 10.12, 26.0], [0.82, 8.44, 44.81], [3.39, 14.66, 45.32], [2.83, 9.71, 45.0], [-2.33, 6.3, 44.64], [3.92, 12.52, 44.58], [1.1, 6.09, 44.54], [3.32, 7.57, 43.88], [-1.77, 4.16, 43.89], [2.93, 9.87, 42.53], [-1.94, 6.53, 42.38], [2.62, 14.28, 41.95], [-0.07, 7.86, 41.76], [-1.39, 4.39, 41.53], [3.38, 7.67, 41.4], [5.57, 8.81, 40.94], [0.47, 5.7, 40.94], [2.8, 14.6, 39.48], [0.37, 8.08, 39.46], [-2.57, 6.16, 38.99], [2.24, 9.37, 38.82], [0.91, 5.93, 38.63], [5.73, 9.15, 38.46], [-2.15, 3.93, 37.96], [2.78, 7.22, 37.98], [-2.4, 6.41, 36.51], [2.67, 9.57, 36.5], [-0.27, 7.64, 36.02], [2.05, 14.09, 35.85], [3.22, 7.42, 35.66], [-1.97, 4.19, 35.49], [0.16, 5.42, 34.99], [5.09, 8.71, 35.02], [-0.09, 7.89, 33.54], [2.48, 14.29, 33.53], [2.04, 9.13, 33.05], [-3.15, 5.89, 32.88], [5.52, 8.91, 32.69], [0.33, 5.67, 32.52], [2.46, 6.91, 32.02], [-2.61, 3.74, 32.05], [2.11, 9.46, 30.54], [-2.71, 6.11, 30.56], [4.29, 10.63, 30.19], [-0.87, 7.4, 29.84], [-2.17, 3.94, 29.78], [2.55, 7.24, 29.51], [4.77, 8.38, 29.18], [-0.32, 5.24, 29.05], [1.89, 13.97, 27.51], [-0.59, 7.59, 27.45], [-3.23, 5.43, 27.12], [1.16, 8.92, 26.63], [-0.01, 5.31, 26.72], [4.95, 8.62, 26.74], [4.61, 12.73, 26.84], [1.65, 6.78, 25.95], [3.32, 5.22, 44.81], [5.89, 11.43, 45.32], [-2.17, 16.16, 45.0], [0.17, 3.07, 44.64], [6.43, 9.3, 44.58], [-3.9, 12.55, 44.54], [-1.68, 14.03, 43.88], [-6.77, 10.61, 43.89], [-2.08, 16.33, 42.53], [0.56, 3.3, 42.38], [5.12, 11.05, 41.95], [2.43, 4.64, 41.76], [-6.39, 10.84, 41.53], [-1.62, 14.13, 41.4], [0.57, 15.26, 40.94], [-4.53, 12.16, 40.94], [5.3, 11.37, 39.48], [2.87, 4.86, 39.46], [-0.07, 2.93, 38.99], [4.74, 6.15, 38.82], [-4.09, 12.39, 38.63], [0.73, 15.61, 38.46], [0.35, 0.7, 37.96], [-2.22, 13.67, 37.98], [0.1, 3.18, 36.51], [-2.33, 16.03, 36.5], [2.23, 4.41, 36.02], [4.55, 10.86, 35.85], [-1.78, 13.87, 35.66], [0.53, 0.96, 35.49], [-4.84, 11.87, 34.99], [0.09, 15.16, 35.02], [2.41, 4.67, 33.54], [4.98, 11.06, 33.53], [4.54, 5.9, 33.05], [-0.65, 2.66, 32.88], [0.52, 15.36, 32.69], [-4.67, 12.13, 32.52], [-2.54, 13.36, 32.02], [-0.11, 0.51, 32.05], [4.6, 6.21, 30.57], [-0.19, 2.89, 30.6], [-0.64, 17.05, 30.19], [1.64, 4.24, 29.96], [0.35, 0.73, 29.77], [-2.4, 13.71, 29.51], [-0.19, 14.82, 29.03], [-5.29, 11.77, 29.1], [4.02, 10.52, 27.83], [2.03, 4.48, 27.62], [-0.72, 2.2, 27.17], [3.67, 5.89, 26.75], [-4.9, 12.08, 26.85], [0.01, 15.21, 26.41], [7.14, 9.51, 26.8], [-3.05, 13.41, 26.01]], "relaxed_positions_A": [[0.63, 5.78, 6.52], [-3.57, 12.01, 6.8], [2.77, 9.48, 6.95], [-1.84, 14.14, 7.07], [6.58, 9.47, 7.18], [2.7, 4.43, 7.36], [0.91, 8.07, 7.44], [-0.51, 14.91, 7.56], [-4.39, 10.9, 7.66], [4.74, 8.19, 7.86], [-1.31, 11.77, 7.84], [2.89, 6.65, 8.14], [-5.67, 11.68, 8.26], [-0.93, 16.27, 8.41], [0.35, 4.16, 8.47], [-3.24, 10.45, 8.77], [3.22, 4.27, 9.64], [-0.32, 10.56, 9.94], [0.99, 8.15, 9.94], [-1.89, 12.68, 10.11], [4.7, 7.98, 10.2], [1.1, 2.95, 10.45], [2.81, 6.58, 10.59], [-3.17, 13.41, 10.74], [0.56, 9.49, 10.81], [-0.93, 16.3, 10.95], [-2.6, 10.26, 11.08], [0.97, 5.25, 11.35], [-5.66, 10.23, 11.44], [-2.76, 14.76, 11.57], [-4.03, 12.35, 11.64], [-0.53, 18.6, 11.9], [0.53, 2.81, 12.83], [4.03, 9.06, 13.09], [2.76, 6.65, 13.16], [-1.86, 11.17, 13.3], [-0.95, 16.17, 13.38], [-4.91, 11.18, 13.67], [0.94, 5.1, 13.78], [-0.58, 11.94, 13.91], [3.17, 8.0, 14.0], [-2.82, 14.84, 14.13], [6.35, 8.77, 14.25], [2.8, 3.77, 14.53], [1.89, 8.77, 14.62], [-0.99, 13.29, 14.75], [0.28, 1.21, 14.82], [4.28, 7.45, 15.08], [-4.28, 11.03, 16.02], [-0.28, 17.27, 16.28], [0.99, 5.19, 16.35], [-1.89, 9.71, 16.48], [-2.8, 14.71, 16.56], [-6.35, 9.71, 16.85], [2.82, 3.64, 16.97], [-3.17, 10.48, 17.1], [0.58, 6.54, 17.19], [-0.94, 13.38, 17.32], [4.91, 7.3, 17.43], [0.95, 2.31, 17.72], [1.86, 7.31, 17.8], [-2.76, 11.83, 17.94], [3.47, 9.42, 18.01], [-0.53, 15.67, 18.27], [0.53, 9.56, 19.2], [4.13, 6.06, 19.4], [2.76, 3.71, 19.54], [5.62, 8.29, 19.69], [-0.95, 13.21, 19.72], [2.61, 8.2, 20.01], [0.9, 2.2, 20.16], [6.91, 9.03, 20.3], [3.2, 5.08, 20.33], [-2.83, 11.92, 20.5], [-1.09, 15.49, 20.58], [-4.75, 10.55, 20.93], [1.95, 5.94, 20.85], [-1.04, 10.38, 21.07], [0.27, 8.04, 21.33], [-3.25, 14.21, 21.47], [3.37, 7.87, 22.32], [-0.29, 14.14, 22.55], [0.89, 2.36, 22.91], [-1.59, 16.42, 22.81], [-2.83, 11.71, 22.98], [1.53, 6.7, 23.41], [-4.8, 10.32, 23.22], [4.61, 7.52, 23.35], [0.45, 3.78, 23.62], [-0.86, 10.27, 23.62], [-2.44, 13.92, 23.75], [1.11, 8.96, 24.2], [1.61, 4.33, 24.62], [4.91, 9.01, 23.9], [3.91, 6.42, 24.36], [-0.46, 12.58, 24.57], [0.63, 15.47, 6.52], [3.93, 12.01, 6.8], [-4.74, 9.48, 6.95], [-1.84, 4.46, 7.07], [-0.92, 9.47, 7.18], [2.7, 14.11, 7.36], [0.91, 17.75, 7.44], [-0.51, 5.23, 7.56], [3.11, 10.9, 7.66], [-2.77, 8.19, 7.86], [-1.31, 2.09, 7.84], [-4.62, 6.65, 8.14], [1.83, 11.68, 8.26], [-0.93, 6.59, 8.41], [0.35, 13.84, 8.47], [4.26, 10.45, 8.77], [3.22, 13.95, 9.64], [-0.32, 0.87, 9.94], [0.99, 17.84, 9.94], [-1.89, 2.99, 10.11], [-2.8, 7.98, 10.2], [1.1, 12.64, 10.45], [-4.69, 6.58, 10.59], [4.33, 13.41, 10.74], [-6.94, 9.49, 10.81], [-0.93, 6.62, 10.95], [4.9, 10.26, 11.08], [0.97, 14.93, 11.35], [1.84, 10.23, 11.44], [-2.76, 5.08, 11.57], [3.47, 12.35, 11.64], [-0.53, 8.92, 11.9], [0.53, 12.5, 12.83], [-3.47, 9.06, 13.09], [-4.74, 6.65, 13.16], [5.65, 11.17, 13.3], [-0.95, 6.49, 13.38], [2.6, 11.18, 13.67], [0.94, 14.78, 13.78], [-0.58, 2.26, 13.91], [-4.34, 8.0, 14.0], [-2.82, 5.16, 14.13], [-1.15, 8.77, 14.25], [2.8, 13.45, 14.53], [-5.61, 8.77, 14.62], [-0.99, 3.61, 14.75], [0.28, 10.89, 14.82], [-3.22, 7.45, 15.08], [3.22, 11.03, 16.02], [-0.28, 7.59, 16.28], [0.99, 14.87, 16.35], [5.61, 9.71, 16.48], [-2.8, 5.03, 16.56], [1.15, 9.71, 16.85], [2.82, 13.32, 16.97], [4.34, 10.48, 17.1], [0.58, 16.22, 17.19], [-0.94, 3.7, 17.32], [-2.6, 7.3, 17.43], [0.95, 11.99, 17.72], [-5.65, 7.31, 17.8], [4.74, 11.83, 17.94], [-4.03, 9.42, 18.01], [-0.53, 5.98, 18.27], [-6.97, 9.56, 19.2], [-3.51, 6.13, 19.47], [2.75, 13.4, 19.54], [-1.81, 8.19, 19.7], [-0.96, 3.58, 19.78], [-4.96, 8.2, 20.01], [0.94, 11.83, 20.13], [-0.57, 9.01, 20.3], [3.14, 14.75, 20.38], [4.69, 11.93, 20.52], [-1.12, 5.88, 20.71], [2.84, 10.46, 20.89], [1.86, 15.5, 21.0], [6.55, 10.38, 21.17], [0.3, 17.59, 21.1], [-3.24, 4.52, 21.46], [-4.31, 8.1, 22.32], [0.14, 4.91, 22.5], [0.99, 11.75, 22.65], [-2.09, 6.61, 23.05], [4.57, 11.83, 22.96], [0.99, 16.54, 23.26], [2.88, 10.26, 23.22], [-3.31, 7.55, 23.51], [0.63, 13.14, 23.45], [6.52, 10.66, 23.85], [-3.2, 4.39, 23.86], [-6.73, 9.15, 23.75], [1.94, 13.93, 23.88], [-2.84, 8.92, 24.28], [-4.34, 6.66, 24.41], [-0.94, 3.56, 24.45], [-1.66, 11.66, 44.86], [0.9, 17.87, 45.37], [0.35, 12.92, 45.04], [-4.81, 9.51, 44.69], [1.44, 15.74, 44.63], [-1.38, 9.31, 44.59], [0.84, 10.79, 43.93], [-4.25, 7.37, 43.93], [0.44, 13.09, 42.58], [-4.42, 9.74, 42.43], [0.14, 17.49, 42.0], [-2.55, 11.08, 41.81], [-3.88, 7.6, 41.57], [0.9, 10.89, 41.45], [3.09, 12.02, 40.99], [-2.01, 8.92, 40.99], [0.32, 17.82, 39.53], [-2.11, 11.3, 39.51], [-5.05, 9.37, 39.04], [-0.24, 12.59, 38.87], [-1.57, 9.15, 38.68], [3.24, 12.37, 38.5], [-4.63, 7.15, 38.01], [0.3, 10.44, 38.03], [-4.88, 9.62, 36.56], [0.19, 12.79, 36.54], [-2.75, 10.86, 36.07], [-0.44, 17.3, 35.9], [0.74, 10.63, 35.71], [-4.45, 7.4, 35.54], [-2.33, 8.63, 35.04], [2.61, 11.92, 35.06], [-2.57, 11.11, 33.59], [-0.0, 17.5, 33.58], [-0.44, 12.34, 33.1], [-5.63, 9.11, 32.93], [3.04, 12.12, 32.74], [-2.15, 8.89, 32.57], [-0.02, 10.12, 32.07], [-5.09, 6.95, 32.1], [-0.38, 12.66, 30.62], [-5.18, 9.34, 30.61], [1.85, 13.8, 30.07], [-3.33, 10.66, 29.96], [-4.68, 7.18, 29.77], [0.06, 10.44, 29.52], [2.13, 11.64, 28.94], [-2.82, 8.5, 29.13], [-0.78, 16.93, 27.85], [-2.96, 10.97, 27.58], [-5.63, 8.87, 27.04], [-1.09, 12.29, 26.94], [-2.54, 8.74, 26.81], [2.48, 11.78, 26.42], [2.28, 16.22, 26.38], [-0.78, 10.13, 26.01], [0.84, 8.43, 44.86], [3.41, 14.65, 45.37], [2.85, 9.69, 45.04], [-2.31, 6.28, 44.69], [3.94, 12.51, 44.63], [1.12, 6.08, 44.59], [3.34, 7.56, 43.93], [-1.75, 4.14, 43.93], [2.94, 9.86, 42.58], [-1.92, 6.51, 42.43], [2.64, 14.27, 42.0], [-0.05, 7.85, 41.81], [-1.37, 4.38, 41.57], [3.4, 7.66, 41.45], [5.59, 8.79, 40.99], [0.49, 5.69, 40.99], [2.82, 14.59, 39.53], [0.39, 8.07, 39.51], [-2.55, 6.14, 39.04], [2.26, 9.36, 38.87], [0.93, 5.92, 38.68], [5.75, 9.14, 38.5], [-2.13, 3.92, 38.01], [2.8, 7.21, 38.03], [-2.38, 6.39, 36.56], [2.69, 9.56, 36.54], [-0.25, 7.63, 36.07], [2.06, 14.07, 35.9], [3.24, 7.41, 35.71], [-1.95, 4.18, 35.54], [0.18, 5.41, 35.04], [5.11, 8.69, 35.06], [-0.07, 7.88, 33.59], [2.5, 14.27, 33.58], [2.06, 9.12, 33.1], [-3.13, 5.88, 32.93], [5.54, 8.89, 32.74], [0.35, 5.66, 32.57], [2.48, 6.89, 32.07], [-2.59, 3.73, 32.1], [2.11, 9.49, 30.58], [-2.7, 6.1, 30.6], [4.33, 10.6, 30.23], [-0.86, 7.39, 29.87], [-2.17, 3.93, 29.81], [2.55, 7.24, 29.57], [4.76, 8.33, 29.19], [-0.31, 5.23, 29.08], [1.93, 13.99, 27.58], [-0.58, 7.59, 27.46], [-3.21, 5.41, 27.12], [1.16, 8.92, 26.64], [-0.0, 5.3, 26.74], [4.97, 8.61, 26.78], [4.62, 12.7, 26.84], [1.65, 6.78, 25.96], [3.34, 5.2, 44.86], [5.91, 11.42, 45.37], [-2.15, 16.15, 45.04], [0.19, 3.06, 44.69], [6.44, 9.28, 44.63], [-3.88, 12.53, 44.59], [-1.66, 14.02, 43.93], [-6.75, 10.6, 43.93], [-2.06, 16.31, 42.58], [0.58, 3.29, 42.43], [5.14, 11.04, 42.0], [2.45, 4.62, 41.81], [-6.38, 10.83, 41.57], [-1.6, 14.12, 41.45], [0.59, 15.25, 40.99], [-4.51, 12.14, 40.99], [5.32, 11.36, 39.53], [2.89, 4.85, 39.51], [-0.05, 2.92, 39.04], [4.76, 6.13, 38.87], [-4.07, 12.37, 38.68], [0.74, 15.6, 38.5], [0.37, 0.69, 38.01], [-2.2, 13.66, 38.03], [0.12, 3.17, 36.56], [-2.31, 16.01, 36.54], [2.25, 4.4, 36.07], [4.57, 10.85, 35.9], [-1.76, 13.86, 35.71], [0.55, 0.95, 35.54], [-4.83, 11.86, 35.04], [0.11, 15.15, 35.06], [2.43, 4.65, 33.59], [5.0, 11.05, 33.58], [4.56, 5.89, 33.1], [-0.63, 2.65, 32.93], [0.54, 15.35, 32.74], [-4.65, 12.12, 32.57], [-2.52, 13.35, 32.07], [-0.09, 0.5, 32.1], [4.61, 6.22, 30.63], [-0.18, 2.88, 30.63], [-0.61, 17.03, 30.24], [1.65, 4.22, 29.99], [0.35, 0.72, 29.81], [-2.38, 13.72, 29.56], [-0.17, 14.8, 29.06], [-5.28, 11.76, 29.13], [4.04, 10.51, 27.86], [2.04, 4.47, 27.64], [-0.7, 2.18, 27.18], [3.67, 5.87, 26.76], [-4.91, 12.06, 26.88], [0.04, 15.21, 26.45], [7.15, 9.5, 26.81], [-3.05, 13.4, 26.01]], "largest_force_eV_per_A": 0.019}, "run_times": ["structure search with the learned potential PET-MAD and D3 (360 atoms): 1,199 s on 16 vCPUs (AMD EPYC).", "r²SCAN+rVV10 potentials and edges of a bulk crystal in our DFT code, 2 runs (8 to 32 atoms): 5 to 19 s each on 16 vCPUs (AMD EPYC, Intel Xeon).", "HSE06 band edges of a bulk crystal in our DFT code (32 atoms): 12 s on 60 vCPUs (AMD EPYC).", "HSE06 band edges of a bulk crystal in our DFT code (8 atoms): 14 s on 16 vCPUs (Intel Xeon).", "r²SCAN+rVV10 relaxation of a slab in our DFT code (360 atoms): 1,213 s on 60 vCPUs (Intel Xeon).", "r²SCAN+rVV10 single point of a slab in our DFT code (360 atoms): 568 s on 60 vCPUs (Intel Xeon).", "r²SCAN+rVV10 relaxation of a slab in our DFT code, 2 runs (168 to 192 atoms): 200 to 383 s each on 16 vCPUs (AMD EPYC, Intel Xeon).", "r²SCAN+rVV10 single point of a slab in our DFT code, 2 runs (168 to 192 atoms): 137 to 207 s each on 16 vCPUs (AMD EPYC, Intel Xeon).", "r²SCAN+rVV10 relaxation of a slab in our DFT code, with no result as it stopped with an error, 2 runs: 612 to 691 s each on 16 vCPUs (Intel Xeon).", "r²SCAN+rVV10 single point of a slab in our DFT code, with no result as it stopped with an error, 2 runs: 522 to 581 s each on 16 vCPUs (Intel Xeon)."]}